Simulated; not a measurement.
{"formula": "EuAtBr", "space_group": "Pnma", "property": "Bader charges", "method": {"name": "r²SCAN+rVV10, with Bader's analysis of the density", "program": "our DFT code", "known_error": "In our tests on over 100 crystals, our DFT code's and VASP's mean charges of an element differed by 0.01 e in the median, and by about 0.3 e at most, in perchlorates, where our DFT code's match a calculation with all the electrons."}, "notes": ["A Bader charge is not an oxidation state: in a salt it's usually smaller, and in an alloy it also counts how the atoms share the space.", "Our own script averages the atoms' charges, and gives any maximum of the density on a bond between two like atoms of a non-metal or metalloid to those atoms.", "The values leave out spin–orbit coupling.", "The remaining notes are on the crystal's structure and ground state.", "Rough estimates, from structures that learned potentials relaxed, put some other structures of this formula higher, and DFT didn't calculate them.", "Nearly all the compounds of At from which the hull is built are copies of like elements' compounds, so a missing competing phase is likelier than usual.", "r²SCAN can make the volume of a compound of divalent Eu 5% too small. Spin–orbit coupling, left out unless a result names it, is strong in At. In our r²SCAN tests it raised four astatides' formation energies by 0.2 eV per At atom, lowered KAtF₄'s by as much, and narrowed the astatides' gaps by up to 0.9 eV.", "r²SCAN puts europium's filled 4f states too high, so the real gap may be much wider than r²SCAN's.", "The ground state's two gaps alone don't show whether spin–orbit coupling has inverted the bands.", "With spin–orbit coupling a gap in r²SCAN+rVV10 is usually too narrow, unless the bands are inverted, so it needn't be nearer the real one than the gap without.", "r²SCAN+rVV10 can choose the wrong magnetic order, or give one to a crystal that really has none."], "structure": {"cell": {"a": 8.484, "b": 4.818, "c": 9.801}, "sites": [["Eu", "4c", 0.22, 0.25, 0.1274], ["At", "4c", 0.4736, 0.25, 0.8331], ["Br", "4c", 0.3555, 0.25, 0.4357]], "relaxed_in": "r²SCAN+rVV10", "starting_structure": "a guess, made by putting other elements into another crystal's structure, with its cell estimated from like compounds, by learned potentials and a fit to DFT's volumes"}, "values": {"mean_charges_e": {"Eu": 1.5, "At": -0.7, "Br": -0.8}, "mean_basin_volumes_Å3": {"Eu": 21.7, "At": 46.0, "Br": 32.5}}, "ground_state": {"method": "r²SCAN+rVV10", "program": "our DFT code", "energy_above_hull_meV_per_atom": 0, "magnetic_order": "ferromagnetic"}, "run_times": {"this_property": ["Our DFT code, r²SCAN+rVV10 single point with Bader charges (12 atoms, 112 k-points, spin-polarised): 2.4 min on 16 vCPUs (Intel Xeon)."]}}